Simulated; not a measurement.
{"formula": "SrSc2In9", "space_group": "P4/mmm", "property": "plasma frequency and Fermi velocity", "method": {"name": "r²SCAN", "program": "The DFT code and BoltzTraP2 26.3.1", "known_error": "In our tests on 28 metals, its plasma frequencies missed the measured ones by 13% in the median and were mostly too high, most of all in the magnets Fe and FeSn, at 1.7 and 2.6 times the measured."}, "notes": ["BoltzTraP2 interpolated the bands from 1200 irreducible k-points. The sums over the Fermi surface are at 300 K, without spin–orbit coupling. The plasma frequency is Drude's, unscreened. All electrons are taken to have one mean free path λ, which isn't calculated. Correlations that make electrons heavier are left out."], "values": {"plasma_frequency_eV": 5.2, "rms_fermi_velocity_1e5_m_per_s": 7.11, "resistivity_times_mean_free_path_1e-16_ohm_m2": 14.1, "lowest_plasma_frequency_eV": 5.17, "highest_plasma_frequency_eV": 5.27, "resistivity_times_mean_free_path_along_best_axis_1e-16_ohm_m2": 13.8, "resistivity_times_mean_free_path_along_worst_axis_1e-16_ohm_m2": 14.3}, "structure": {"cell": {"a": 4.602, "c": 13.809}, "sites": [["Sr", "1a", 0, 0, 0], ["Sc", "2g", 0, 0, 0.3446], ["In", "1c", 0.5, 0.5, 0], ["In", "2e", 0, 0.5, 0.5], ["In", "2h", 0.5, 0.5, 0.3381], ["In", "4i", 0, 0.5, 0.1813]], "relaxed_in": "r²SCAN", "starting_structure": "a guess, made by putting other elements into a known structure and scaling its cell"}, "ground_state": {"method": "r²SCAN", "program": "dft", "energy_above_hull_meV_per_atom": 43, "magnetic_order": "none"}, "notes_on_the_results": {"notes": ["The plasma frequency is 5.17 eV in the ab plane and 5.27 along c, with a root mean square of 5.20. On their own k-mesh, these sums have 0.50 states per eV and atom at the Fermi level.", "The resistivity times λ is 14.3 × 10⁻¹⁶ Ω m² in the ab plane and 13.8 along c, with a harmonic mean of 14.1."]}, "run_times": {"this_property": ["r²SCAN single point with band energies (12 atoms, 144 k-points, bands at 40 k-points): 25 s on 4 vCPUs (AMD EPYC).", "r²SCAN single point with band energies, 8 runs (12 atoms, 144 k-points): from 11 s (bands at 84 k-points) to 65 s (bands at 1,200 k-points) on 16 vCPUs (AMD EPYC), summing to 4.2 min.", "BoltzTraP2, band interpolation and Boltzmann transport, 5 runs (12 atoms, 8 bands): from 5 s (40 irreducible k-points) to 19 s (1,200 irreducible k-points) on 4 vCPUs (AMD EPYC), summing to 50 s.", "Together these used 71 vCPU-minutes."]}}